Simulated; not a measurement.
{"series": "Adsorption of compounds of Al on bare bixbyite Y₂O₃(111)", "what_changes": "the ligands", "about": "These values are gathered from the members' own records, and the series may have further members that aren't given here. A pair of members is compared in the methods that have both. The methods disagree on it if two put it in opposite orders, each by more than any stated margin, and it's otherwise too close to tell if one is within that margin. Signs are counted likewise. A percentage is null where the mean size is within the margin. Agreement between methods doesn't show that they're right.", "quantities": [{"quantity": "adsorption energy, in eV", "methods_and_checks": ["Plane-wave PAW DFT, with one adsorbate in a periodic slab's cell. A learned potential proposed the poses, r²SCAN+rVV10 relaxed the best, and the other functionals took its lowest structure, which they relaxed again on metals and left as it was elsewhere, so another form may be lower in them. Each value is for the lowest structure found in which the adsorbate stays whole, counted from the clean slab and the free adsorbate, and is negative for binding. A member that reacted in every start, or in effect in its lowest structure, is missing. Reactions weren't searched for and no barrier was calculated, so a member with no remark on a lower product may be only metastable too. Members can also differ in their cell, as each one's coverage shows, and unlike surfaces in their slab's thickness and in how fully they're ended."], "members": [{"member": "AlCl3", "note": "0.5 per nm²; Al bonded to the surface's O at 1.73 Å; counted from the monomer, though its vapour can be largely dimers; the search also met a lower product of a reaction, at -4.56 eV in r²SCAN+rVV10; its class is unchecked against measurements", "r²SCAN+rVV10": -4.09, "rev-vdW-DF2": -3.7, "RPBE-D3": -3.59, "HSE06-D3": -4.34, "ωB97M-V": -4.16}, {"member": "AlMe2Cl", "note": "0.5 per nm²; Al bonded to the surface's O at 1.77 Å, with 1 Al–Cl bond much stretched; counted from the monomer, though its vapour can be largely dimers; its class is unchecked against measurements; its own record has a doubt", "r²SCAN+rVV10": -3.6, "rev-vdW-DF2": -3.24, "RPBE-D3": -3.1, "HSE06-D3": -3.78, "ωB97M-V": -3.75}, {"member": "AlMe3", "note": "0.5 per nm²; Al bonded to the surface's O at 1.80 Å; counted from the monomer, though its vapour can be largely dimers; its class is unchecked against measurements", "r²SCAN+rVV10": -2.93, "rev-vdW-DF2": -2.55, "RPBE-D3": -2.46, "HSE06-D3": -3.09, "ωB97M-V": -2.95}, {"member": "AlMe2(OiPr)", "note": "0.5 per nm²; O bonded to the surface's Y at 2.38 Å; counted from the monomer, though its vapour can be largely dimers; its class is unchecked against measurements", "r²SCAN+rVV10": -3.78, "rev-vdW-DF2": -3.33, "RPBE-D3": -3.27, "HSE06-D3": -4.0, "ωB97M-V": -3.86}, {"member": "AlEt3", "note": "0.5 per nm²; Al bonded to the surface's O at 1.80 Å; counted from the monomer, though its vapour can be largely dimers; its class is unchecked against measurements", "r²SCAN+rVV10": -3.31, "rev-vdW-DF2": -2.85, "RPBE-D3": -2.81, "HSE06-D3": -3.53, "ωB97M-V": -3.36}], "agreement": {"margin": 0.05, "all methods": {"on_each_member's_sign": {"agree": 5, "disagree": 0}, "on_each_pair's_order": {"agree": 10, "disagree": 0}}, "rev-vdW-DF2 against r²SCAN+rVV10": {"on_each_member's_sign": {"agree": 5, "disagree": 0}, "on_each_pair's_order": {"agree": 10, "disagree": 0}, "mean_difference": 0.408, "mean_absolute_difference_as_percent_of_the_mean_size": 11.5, "mean_absolute_difference_in_changes_between_members_as_percent_of_their_mean_size": 9.7}, "RPBE-D3 against r²SCAN+rVV10": {"on_each_member's_sign": {"agree": 5, "disagree": 0}, "on_each_pair's_order": {"agree": 10, "disagree": 0}, "mean_difference": 0.496, "mean_absolute_difference_as_percent_of_the_mean_size": 14.0, "mean_absolute_difference_in_changes_between_members_as_percent_of_their_mean_size": 2.9}, "HSE06-D3 against r²SCAN+rVV10": {"on_each_member's_sign": {"agree": 5, "disagree": 0}, "on_each_pair's_order": {"agree": 10, "disagree": 0}, "mean_difference": -0.206, "mean_absolute_difference_as_percent_of_the_mean_size": 5.8, "mean_absolute_difference_in_changes_between_members_as_percent_of_their_mean_size": 7.9}, "ωB97M-V against r²SCAN+rVV10": {"on_each_member's_sign": {"agree": 5, "disagree": 0}, "on_each_pair's_order": {"agree": 10, "disagree": 0}, "mean_difference": -0.074, "mean_absolute_difference_as_percent_of_the_mean_size": 2.1, "mean_absolute_difference_in_changes_between_members_as_percent_of_their_mean_size": 10.4}}}]}